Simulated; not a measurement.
{"series": "Adsorption of HfBr4 on bare oxides", "what_changes": "the oxide", "about": "These values are gathered from the members' own records, and the series may have further members that aren't given here. A pair of members is compared in the methods that have both. The methods disagree on it if two put it in opposite orders, each by more than any stated margin, and it's otherwise too close to tell if one is within that margin. Signs are counted likewise. A percentage is null where the mean size is within the margin. Agreement between methods doesn't show that they're right.", "quantities": [{"quantity": "adsorption energy, in eV", "methods_and_checks": ["Plane-wave PAW DFT, with one adsorbate in a periodic slab's cell. A learned potential proposed the poses, r²SCAN+rVV10 relaxed the best, and the other functionals took its lowest structure, which they relaxed again on metals and left as it was elsewhere, so another form may be lower in them. Each value is for the lowest structure found in which the adsorbate stays whole, counted from the clean slab and the free adsorbate, and is negative for binding. A member that reacted in every start, or in effect in its lowest structure, is missing. Reactions weren't searched for and no barrier was calculated, so a member with no remark on a lower product may be only metastable too. Members can also differ in their cell, as each one's coverage shows, and unlike surfaces in their slab's thickness and in how fully they're ended."], "members": [{"member": "bare Cu₂O(111)", "note": "0.8 per nm²; Hf bonded to the surface's O at 1.87 Å, with 1 Br–Hf bond much stretched, with 2 Cu–O bonds of the slab opened; counted from a metastable form of the clean slab; on a denser k-mesh than usual; this state may have a partly filled band, so its energy may depend more than usual on the coverage; its class is unchecked against measurements; its own record has a doubt", "r²SCAN+rVV10": -4.45, "rev-vdW-DF2": -3.87, "RPBE-D3": -4.04}, {"member": "bare α-MoO₃(010)", "note": "0.8 per nm²; Hf bonded to the surface's O at 2.35 Å; its class is unchecked against measurements", "r²SCAN+rVV10": -0.61, "rev-vdW-DF2": -0.41, "RPBE-D3": -0.4, "HSE06-D3": -0.72, "ωB97M-V": -0.58}, {"member": "bare monoclinic WO₃(001)", "note": "0.9 per nm²; Hf bonded to the surface's O at 2.12 Å; its class is unchecked against measurements", "r²SCAN+rVV10": -1.67, "rev-vdW-DF2": -1.32, "RPBE-D3": -1.04, "HSE06-D3": -1.71, "ωB97M-V": -1.64}], "agreement": {"margin": 0.05, "all methods": {"on_each_member's_sign": {"agree": 3, "disagree": 0}, "on_each_pair's_order": {"agree": 3, "disagree": 0}}, "rev-vdW-DF2 against r²SCAN+rVV10": {"on_each_member's_sign": {"agree": 3, "disagree": 0}, "on_each_pair's_order": {"agree": 3, "disagree": 0}, "mean_difference": 0.377, "mean_absolute_difference_as_percent_of_the_mean_size": 16.8, "mean_absolute_difference_in_changes_between_members_as_percent_of_their_mean_size": 9.9}, "RPBE-D3 against r²SCAN+rVV10": {"on_each_member's_sign": {"agree": 3, "disagree": 0}, "on_each_pair's_order": {"agree": 3, "disagree": 0}, "mean_difference": 0.417, "mean_absolute_difference_as_percent_of_the_mean_size": 18.6, "mean_absolute_difference_in_changes_between_members_as_percent_of_their_mean_size": 10.9}, "HSE06-D3 against r²SCAN+rVV10": {"on_each_member's_sign": {"agree": 2, "disagree": 0}, "on_each_pair's_order": {"agree": 1, "disagree": 0}, "mean_difference": -0.075, "mean_absolute_difference_as_percent_of_the_mean_size": 6.6, "mean_absolute_difference_in_changes_between_members_as_percent_of_their_mean_size": 6.6}, "ωB97M-V against r²SCAN+rVV10": {"on_each_member's_sign": {"agree": 2, "disagree": 0}, "on_each_pair's_order": {"agree": 1, "disagree": 0}, "mean_difference": 0.03, "mean_absolute_difference_as_percent_of_the_mean_size": 2.6, "mean_absolute_difference_in_changes_between_members_as_percent_of_their_mean_size": 0.0}}}]}